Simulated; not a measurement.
{"reaction": "MoOCl4 + HI → Mo(OH)Cl4I", "what": "Addition in the gas: the H–I bond of HI adds across Mo=O, with I going to Mo.", "about": "One reaction of two uncharged molecules in the gas. The first is a precursor for atomic layer or chemical vapour deposition, a fragment of one or the product of its earlier exchanges, and the other a co-reactant, etchant, by-product or radical that it may meet. Such reactions run where doses overlap, and are only analogues of those on a surface. The reaction was listed by rule, so the same pair may react faster in another way, and its molecules may never have been made. Each is taken as a monomer, though some, such as BH3 and many of Al's, dimerise. Formulas show which atoms are joined, and no multiple bonds.", "method": {"program": "PySCF 2.15.1, in Gaussian basis sets with density fitting. Elements beyond Kr have scalar-relativistic core potentials, and lighter ones no relativity.", "search": "The learned potential OrbMol-v2 searched each molecule's shapes, conformers and spins. It sought the path from random guesses with the bonds half made, and by drawing the free molecules together, and followed each saddle down on both sides. Isomers of one complex are taken to interconvert freely.", "structures": "The lowest few forms of each molecule and the lowest path's saddles were relaxed in ωB97X-D3(BJ), in def2-TZVP with def2-SVP on C and H. So were that path's intermediates, and the reactants' complex and the deepest one where the potential binds them by over 34 kJ/mol, in one whole spin. That functional also gave the harmonic vibrations (by finite differences), the dipoles, the Mayer bond orders and the Hirshfeld charges, whose free atoms are spherical, spin-restricted Hartree–Fock ones.", "energies": "Single points on those structures in def2-TZVPD, with no counterpoise correction. ωB97M-V is the main method, and each molecule has the spin that is lowest in it. Open shells are unrestricted, and so is a singlet saddle, pair's complex or molecule with a partly filled d shell, where ωB97X-D3(BJ) finds that lower. Those states were tested for stability only in that functional, from which the others start. The d⁰ molecules of Cr, Ru and Os were tested too, unless a doubt says otherwise, but are taken as open shells only where all four functionals prefer that by 8 kJ/mol or more, since exact exchange favours it. Other singlet molecules are restricted and untested. r²SCAN has no exact exchange, and usually puts barriers too low. Spin–orbit coupling is left out, but for the levels of free O, OH and halogen atoms, which are from separate first-order PBE0 runs in our DFT code.", "CCSD(T)": "On restricted Hartree–Fock orbitals with a frozen core, in def2-TZVPP, plus MP2's change on going to def2-QZVPP. It isn't extrapolated to a complete basis. Transition metals' outer s and p shells, and the d shells of Ga to Br and In to I, are correlated in these valence bases with no counterpoise correction, which overbinds their saddles and complexes (by up to 26 kJ/mol, or 39%, in a few tests in MP2).", "thermal_terms": "Ideal gases at 1 bar, of rigid rotors with unscaled harmonic vibrations, each in one conformer. The entropy of modes under about 100 cm⁻¹ is damped by Grimme's formula. All the methods share these terms.", "rates": "Transition-state theory from the free reactants over each saddle, with Eckart's tunnelling. That is in series with their meeting, as hard spheres 5 Å across, and with the products' parting, by detailed balance with such a meeting (or for a single product, with its falling apart at kT/h). They're forward rates, in the limit of high pressure, with any complex in a steady state. An error of 10 kJ/mol changes one eightfold at 300 °C. The shared entropies' error can be tenfold too, and isn't in the spread."}, "known_errors": ["Against measurements on small molecules, ωB97M-V missed three of our five marks. Its reaction enthalpies are off by 7 kJ/mol on average (8%) in 27 cases with no transition metal, which passed, and by 20 (24%) in 14 with one, which missed. Its 16 rates of abstraction are off threefold on average, which passed. Its 12 other rates are off twentyfold, and their changes between like cases by 106%, which missed. The worst are its only two of transition metals: Ti(NMe2)4 with NH3 is ten million times too slow, for no known reason, and Fe(CO)4 with H2, which changes spin, 20,000 times too fast. Its 20 activation energies are off by 7 kJ/mol (42%), which missed. In that order CCSD(T), which lacks that Ti case, is off by 6%, 16%, elevenfold, eightfold and 21%. Four more cases have no calculated rate. Nearly all the rates are of silanes and germanes, and none is of Mo, W, Ru, Rh or Ir, nor of an exchange between centres, a silylation, an addition to an oxo or a transfer of O.", "In 47 random cases with a rate, most of them small, a separate search from other random starts gave one over ten times higher in 1 (2%), by 300,000 times, and over ten times lower in 2.", "DFT refines only the potential's lowest saddle for a stage, unless that fails. "], "molecules": {"MoOCl4": {"spin": "singlet", "charges_e": ["Mo +0.82"], "dipole_D": 0.01, "symmetry_number": 4}, "HI": {"spin": "singlet", "reacting_bonds": ["H–I 1.61 Å, order 0.99"], "dipole_D": 0.51, "symmetry_number": 1}, "Mo(OH)Cl4I": {"spin": "singlet", "reacting_bonds": ["Mo–I 2.70 Å, order 1.14", "H–O 0.97 Å, order 0.91"], "charges_e": ["Mo +0.73"], "dipole_D": 1.8, "symmetry_number": 1}}, "the_parted_bond_in_the_product": "H–I 2.66 Å, order 0.04", "reaction_enthalpy_at_298_K_kJ_mol": {"ωB97M-V": 91.7, "PW6B95-D3(BJ)": 59.7, "PBE0-D3(BJ)": 59.6, "r²SCAN-D4": 56.0, "CCSD(T)": 84.5, "range": "35.7 kJ/mol, 51% of their mean size", "signs": "agree"}, "of_which_zero_point_kJ_mol": 14.3, "reaction_entropy_at_298_K_J_mol_K": -135.4, "ωB97M-V_reaction_free_energy_at_1_bar_kJ_mol": {"100 °C": 142.7, "200 °C": 156.8, "300 °C": 170.9, "400 °C": 184.9}, "paths": [{"whole_spin": "singlet", "tries": 192, "path": "The lowest found. A lower one may exist.", "stages": [{"saddle_between": "the reactants' complex and the product, by descents in DFT", "imaginary_mode_cm-1": "1468i", "enthalpy_over_the_free_reactants_at_298_K_kJ_mol": {"ωB97M-V": 123.8, "PW6B95-D3(BJ)": 99.2, "PBE0-D3(BJ)": 93.5, "r²SCAN-D4": 87.0, "CCSD(T)": 108.6, "range": "36.8 kJ/mol, 36% of their mean size", "signs": "agree"}, "of_which_zero_point_kJ_mol": -0.9, "entropy_at_298_K_J_mol_K": -143.8, "parting": ["H–I 1.86 Å, order 0.56"], "forming": ["Mo–I 2.95 Å, order 0.73", "H–O 1.25 Å, order 0.37"], "charge_on_the_first_reactants_atoms_e": -0.03, "structure_Å": "Mo 0.00 0.00 0.00; Cl -1.04 1.61 1.21; Cl 1.49 -0.51 1.55; Cl 0.94 -1.26 -1.63; Cl 1.07 1.76 -1.04; O -1.31 -1.11 0.22; I -2.09 0.55 -2.01; H -2.10 -0.76 -0.69"}]}], "rates": {"°C": [100, 200, 300, 400], "log10_rate_constant_cm3_per_molecule_and_s": {"ωB97M-V": [-30.7, -27.1, -24.7, -23.0], "PW6B95-D3(BJ)": [-27.2, -24.4, -22.5, -21.1], "PBE0-D3(BJ)": [-26.4, -23.8, -22.0, -20.7], "r²SCAN-D4": [-25.5, -23.0, -21.4, -20.2], "CCSD(T)": [-28.6, -25.4, -23.3, -21.8], "range": [5.2, 4.1, 3.3, 2.8]}, "ωB97M-V_log10_chance_per_collision": [-21.0, -17.5, -15.2, -13.5], "ωB97M-V_limited_at_300_°C_by": "a saddle", "ωB97M-V_tunnelling_factor_at_the_highest_saddle": [4.4, 2.4, 1.8, 1.5]}, "doubts": ["A single product has to lose its energy in collisions, so at a reactor's low pressure the rate can be far lower, or the product may fall apart in another way."], "run_times": ["search over shapes, conformers and spins, with the learned potential OrbMol-v2, 3 runs (2 to 8 atoms): 7 to 39 s each on 4 vCPUs (AMD EPYC, Intel Xeon).", "ωB97X-D3(BJ) relaxations and vibrations, and single points in four functionals, in PySCF, 2 runs (6 to 8 atoms): 326 to 2,417 s each on 8 vCPUs (AMD EPYC).", "ωB97X-D3(BJ) relaxations and vibrations, and single points in four functionals, in PySCF (2 atoms): 11 s on 4 vCPUs (AMD EPYC).", "search for a reaction's path, with the learned potential OrbMol-v2, 2 runs (8 atoms): 107 to 204 s each on 16 vCPUs (AMD EPYC, Intel Xeon).", "ωB97X-D3(BJ) saddle search and vibrations, and single points in four functionals, in PySCF (8 atoms): 1,911 s on 8 vCPUs (AMD EPYC).", "CCSD(T) in a triple-zeta basis, and MP2 in that and a quadruple-zeta one, in PySCF, 2 runs (8 atoms): 1,982 to 2,209 s each on 16 vCPUs (AMD EPYC).", "CCSD(T) in a triple-zeta basis, and MP2 in that and a quadruple-zeta one, in PySCF (6 atoms): 504 s on 8 vCPUs (AMD EPYC).", "CCSD(T) in a triple-zeta basis, and MP2 in that and a quadruple-zeta one, in PySCF (2 atoms): 5 s on 4 vCPUs (AMD EPYC)."]}